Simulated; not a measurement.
{"formula": "RhPd3Si4", "space_group": "Pm", "property": "orbital make-up of the electronic states", "method": {"name": "r²SCAN, with Löwdin's projections of the states", "program": "our DFT code", "known_error": "In our tests on 61 crystals, our DFT code and VASP agreed within 0.05 eV on a centre and 1 point on a share nine times in ten, but another choice of orbitals often changes a share by 10 to 60% of itself, and typically moves a centre by 0.1 eV, or by 0.3 for an early metal's d and 0.7 for a metal's p."}, "notes": ["Our DFT code projects the states on free atoms' orbitals, made orthogonal by Löwdin's method, and our own script averages over energy, so counts and shares are approximate.", "A shell's centre is the mean energy of the middle 80% of its filled states, over all its element's atoms, and its marks are the means around their 10% and 90% points. Its count includes its share of the bonds, so a formally empty shell has one too.", "Energies are from the Fermi level, and states are counted down to −12 eV, or −17 for Si 3p. A shell may have gaps between its marks, so its centre is a mean and needn't be a level. Weight in a distant band can pull a mark far out, and the centre too.", "Densities of states are of both spins, and are converged to about 5%, except beside narrow peaks and in dips. Those at the Fermi level are averaged over about 0.1 eV, so beside a steep edge they take in its tail.", "The rest of the states lies in shells that aren't named, such as most elements' outer s, or in no orbital, as between the atoms. Most metals' empty p shells aren't projected on, so their neighbours' counts and shares take in part of that weight."], "values": {"filled_shells": {"Rh 4d": {"electrons_per_atom": 8.4, "centre_eV": -3.61, "lower_mark_eV": -6.3, "upper_mark_eV": -1.5}, "Pd 4d": {"electrons_per_atom": 9.2, "centre_eV": -4.56, "lower_mark_eV": -6.7, "upper_mark_eV": -2.6}, "Si 3p": {"electrons_per_atom": 2.7, "centre_eV": -4.42, "lower_mark_eV": -8.2, "upper_mark_eV": -1.2}}, "states_at_the_fermi_level_per_eV_per_atom": 0.22, "mean_states_per_eV_per_atom_in_ranges_from_the_fermi_level": {"−1.5 to 0 eV": 0.29, "−0.3 to 0 eV": 0.22, "0 to 0.3 eV": 0.24, "0 to 1.5 eV": 0.3}, "shares_at_the_fermi_level_percent": {"Si 3p": 43, "Pd 4d": 24, "Rh 4d": 16, "the rest": 18}, "states_at_the_fermi_level_per_eV_per_atom_of_its_element": {"Rh 4d": 0.28, "Pd 4d": 0.14, "Si 3p": 0.19}}, "structure": {"cell": {"a": 5.562, "b": 3.389, "c": 6.148, "beta": 90.25}, "sites": [["Rh", "1a", 0, 0, 0], ["Pd", "1a", 0.4989, 0, 0.118], ["Pd", "1b", 0.0052, 0.5, 0.6127], ["Pd", "1b", 0.5032, 0.5, 0.5033], ["Si", "1a", 0.321, 0, 0.7419], ["Si", "1a", 0.8298, 0, 0.3725], ["Si", "1b", 0.1731, 0.5, 0.2311], ["Si", "1b", 0.6922, 0.5, 0.8845]], "relaxed_in": "r²SCAN", "starting_structure": "a guess, made by putting other elements into another crystal's structure, and relaxing or resizing it with learned potentials"}, "ground_state": {"method": "r²SCAN", "program": "our DFT code", "energy_above_hull_meV_per_atom": 0, "magnetic_order": "none"}, "notes_on_the_results": {"notes": ["Within 1.5 eV of the Fermi level the density of states, per eV and atom and averaged over about 0.1 eV, is highest (0.49) at the lower end of that range. Within 1.5 eV of the Fermi level it is lowest (0.22) at −0.20 eV."]}, "run_times": {"this_property": ["Our DFT code, r²SCAN single point with density of states (8 atoms, 462 k-points, 2,508-point k-mesh for the density of states): 37 s on 16 vCPUs (AMD EPYC)."]}}